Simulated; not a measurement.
{"formula": "Sr4RhNbO8", "space_group": "Cmmm", "property": "infrared spectrum", "method": {"name": "r²SCAN, from the harmonic vibrations at Γ and the Born charges", "program": "dft", "known_error": "In our tests of r²SCAN on 200 measured infrared and Raman lines of 41 crystals, half of the frequencies were within 1.6% and nine in ten within 7%, soft ones worst, but no intensity was compared with a measurement."}, "notes": ["By symmetry, the optical modes are 6Ag + 5B1g + 2B2g + 5B3g, seen in Raman spectra alone; 7B1u + 6B2u + 7B3u, seen in infrared spectra alone; and Au, seen in neither.", "Only a few kinds of bond are examined in naming a mode's motion, so it may also stretch others.", "The lines are at their harmonic, transverse frequencies. Stability away from Γ wasn't calculated. Intensities are areas, averaged over directions and for a mole of the formula as it's written. A relative one has the largest as 100, and is null where symmetry forbids the line. Brackets give the direction of the field that is absorbed. Only the main shares of the kinetic energy are given.", "The remaining notes are on the crystal's structure and ground state.", "In our tests on compounds of Rh, Ir, Pd, Pt or Au with oxygen or a halogen, the gap in r²SCAN was typically 30 to 50% narrower than HSE06's, which may itself be too wide."], "caution": "Some of these results are doubtful; see the notes after them.", "values": {"infrared_active_lines": 20, "strongest_line_cm-1": 650, "its_intensity_km_per_mol": 3013, "total_intensity_km_per_mol": 14393, "highest_polar_longitudinal_frequency_cm-1": 781, "lines": [{"frequency_cm-1": 60, "symmetry": "B3g", "relative_intensity": null, "raman_active": true, "kinetic_energy": "O 54%, Sr 46%"}, {"frequency_cm-1": 85, "symmetry": "B1g", "relative_intensity": null, "raman_active": true, "kinetic_energy": "Sr 73%, O 27%"}, {"frequency_cm-1": 92, "symmetry": "B2g", "relative_intensity": null, "raman_active": true, "kinetic_energy": "O 100%"}, {"frequency_cm-1": 94, "symmetry": "B3u (∥ a)", "relative_intensity": 0, "raman_active": false, "kinetic_energy": "Sr 88%"}, {"frequency_cm-1": 106, "symmetry": "B3g", "relative_intensity": null, "raman_active": true, "kinetic_energy": "Sr 84%, O 16%"}, {"frequency_cm-1": 109, "symmetry": "B1u (∥ c)", "relative_intensity": 3, "raman_active": false, "kinetic_energy": "Sr 78%"}, {"frequency_cm-1": 110, "symmetry": "B1g", "relative_intensity": null, "raman_active": true, "kinetic_energy": "Sr 85%"}, {"frequency_cm-1": 131, "symmetry": "B3u (∥ a)", "relative_intensity": 26, "raman_active": false, "kinetic_energy": "Sr 52%, O 27%, Rh 16%"}, {"frequency_cm-1": 135, "symmetry": "B1u (∥ c)", "relative_intensity": 22, "raman_active": false, "kinetic_energy": "Sr 60%, O 25%"}, {"frequency_cm-1": 137, "symmetry": "B2u (∥ b)", "relative_intensity": 1, "raman_active": false, "kinetic_energy": "Sr 89%"}, {"frequency_cm-1": 142, "symmetry": "B3g", "relative_intensity": null, "raman_active": true, "kinetic_energy": "Sr 69%, O 31%"}, {"frequency_cm-1": 165, "symmetry": "Ag", "relative_intensity": null, "raman_active": true, "kinetic_energy": "Sr 99%"}, {"frequency_cm-1": 185, "symmetry": "B2u (∥ b)", "relative_intensity": 15, "raman_active": false, "kinetic_energy": "Sr 46%, Rh 31%, O 17%"}, {"frequency_cm-1": 197, "symmetry": "B1g", "relative_intensity": null, "raman_active": true, "kinetic_energy": "O 64%, Sr 36%"}, {"frequency_cm-1": 203, "symmetry": "Ag", "relative_intensity": null, "raman_active": true, "kinetic_energy": "Sr 99%"}, {"frequency_cm-1": 212, "symmetry": "B3u (∥ a)", "relative_intensity": 0, "raman_active": false, "kinetic_energy": "O 79%"}, {"frequency_cm-1": 223, "symmetry": "B3g", "relative_intensity": null, "raman_active": true, "kinetic_energy": "O 99%"}, {"frequency_cm-1": 230, "symmetry": "B2u (∥ b)", "relative_intensity": 1, "raman_active": false, "kinetic_energy": "Nb 55%, Rh 25%"}, {"frequency_cm-1": 231, "symmetry": "B1g", "relative_intensity": null, "raman_active": true, "kinetic_energy": "O 95%"}, {"frequency_cm-1": 248, "symmetry": "B1u (∥ c)", "relative_intensity": 6, "raman_active": false, "kinetic_energy": "O 83%"}, {"frequency_cm-1": 249, "symmetry": "B3u (∥ a)", "relative_intensity": 9, "raman_active": false, "kinetic_energy": "O 82%"}, {"frequency_cm-1": 258, "symmetry": "B1u (∥ c)", "relative_intensity": 5, "raman_active": false, "kinetic_energy": "O 62%, Nb 29%"}, {"frequency_cm-1": 335, "symmetry": "Au", "relative_intensity": null, "raman_active": false, "kinetic_energy": "O 100%"}, {"frequency_cm-1": 356, "symmetry": "B3u (∥ a)", "relative_intensity": 10, "raman_active": false, "kinetic_energy": "Nb 46%, Rh 30%, O 20%"}, {"frequency_cm-1": 365, "symmetry": "B1u (∥ c)", "relative_intensity": 0, "raman_active": false, "kinetic_energy": "O 41%, Rh 39%, Nb 16%"}, {"frequency_cm-1": 369, "symmetry": "B3u (∥ a)", "relative_intensity": 25, "raman_active": false, "kinetic_energy": "O 79%, Rh 15%"}, {"frequency_cm-1": 372, "symmetry": "B1u (∥ c)", "relative_intensity": 32, "raman_active": false, "kinetic_energy": "O 72%, Nb 24%"}, {"frequency_cm-1": 375, "symmetry": "B3g", "relative_intensity": null, "raman_active": true, "kinetic_energy": "O 100%"}, {"frequency_cm-1": 383, "symmetry": "B1g", "relative_intensity": null, "raman_active": true, "kinetic_energy": "O 99%"}, {"frequency_cm-1": 398, "symmetry": "B2u (∥ b)", "relative_intensity": 65, "raman_active": false, "kinetic_energy": "O 68%, Nb 20%", "motion": "stretches Nb–O"}, {"frequency_cm-1": 431, "symmetry": "Ag", "relative_intensity": null, "raman_active": true, "kinetic_energy": "O 100%"}, {"frequency_cm-1": 470, "symmetry": "B2u (∥ b)", "relative_intensity": 57, "raman_active": false, "kinetic_energy": "O 95%", "motion": "stretches Rh–O"}, {"frequency_cm-1": 490, "symmetry": "B2u (∥ b)", "relative_intensity": 0, "raman_active": false, "kinetic_energy": "O 90%"}, {"frequency_cm-1": 539, "symmetry": "Ag", "relative_intensity": null, "raman_active": true, "kinetic_energy": "O 99%", "motion": "stretches Rh–O"}, {"frequency_cm-1": 573, "symmetry": "Ag", "relative_intensity": null, "raman_active": true, "kinetic_energy": "O 100%", "motion": "stretches Nb–O"}, {"frequency_cm-1": 650, "symmetry": "B1u (∥ c)", "relative_intensity": 100, "raman_active": false, "kinetic_energy": "O 91%", "motion": "stretches Rh–O and Nb–O"}, {"frequency_cm-1": 652, "symmetry": "B3u (∥ a)", "relative_intensity": 100, "raman_active": false, "kinetic_energy": "O 91%", "motion": "stretches Rh–O and Nb–O"}, {"frequency_cm-1": 782, "symmetry": "B2g", "relative_intensity": null, "raman_active": true, "kinetic_energy": "O 100%", "motion": "stretches Rh–O and Nb–O"}, {"frequency_cm-1": 861, "symmetry": "Ag", "relative_intensity": null, "raman_active": true, "kinetic_energy": "O 100%", "motion": "stretches Nb–O and Rh–O"}]}, "structure": {"cell": {"a": 5.567, "b": 12.711, "c": 5.559}, "sites": [["Sr", "4i", 0, 0.3524, 0], ["Sr", "4j", 0, 0.1453, 0.5], ["Rh", "2a", 0, 0, 0], ["Nb", "2c", 0.5, 0, 0.5], ["O", "4i", 0, 0.1641, 0], ["O", "4j", 0, 0.3395, 0.5], ["O", "8o", 0.2527, 0, 0.2535]], "relaxed_in": "r²SCAN", "starting_structure": "a guess, made by putting other elements into another crystal's structure, and relaxing or resizing it with learned potentials"}, "ground_state": {"method": "r²SCAN", "program": "dft", "energy_above_hull_meV_per_atom": 0, "magnetic_order": "none"}, "notes_on_the_results": {"notes": ["The second strongest line, at 652 cm⁻¹, is 100% as strong as the strongest, so a small error could make them change places.", "The Born charges, as means over directions and each element's atoms, are 2.52 for Sr, 1.96 for Rh, 7.65 for Nb and −2.46 for O. A line's dipole needn't follow from the mean Born charges, since their principal values run from 5.81 to 8.63 for Nb and from −4.94 to −1.23 for O."]}, "run_times": {"this_property": ["r²SCAN DFPT Γ-point phonons, permittivity and Born charges with their ground state (14 atoms, 96 k-points, further k-points of its own for the field's response): 1.9 min on 16 vCPUs (Intel Xeon)."]}}